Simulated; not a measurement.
{"formula": "Gd6TeO12", "space_group": "R-3", "property": "altermagnetism and spin splitting", "method": {"name": "r²SCAN", "program": "dft", "known_error": "Its classing of a given order agreed with a second analysis for all 137 antiferromagnets in our tests, so it is as sure as the calculated order and structure."}, "notes": ["The values leave out spin–orbit coupling.", "The remaining notes are on the crystal's structure and ground state.", "The gap in r²SCAN is typically 20 to 30% too narrow, by our tests.", "r²SCAN can choose the wrong magnetic order, or give one to a crystal that really has none."], "structure": {"cell": {"a": 9.925, "c": 9.481}, "sites": [["Gd", "18f", 0.0433, 0.2541, 0.6449], ["Te", "3a", 0, 0, 0], ["O", "18f", 0.0337, 0.2249, 0.4021], ["O", "18f", 0.0414, 0.183, 0.89]], "relaxed_in": "r²SCAN", "starting_structure": "a guess, made by putting other elements into another crystal's structure, and relaxing or resizing it with learned potentials"}, "values": {"is_altermagnet": false, "largest_spin_moment_within_a_sphere_μB": 6.83}, "ground_state": {"method": "r²SCAN", "program": "dft", "energy_above_hull_meV_per_atom": 0, "magnetic_order": "antiferromagnetic"}, "notes_on_the_results": {"notes": ["In the calculated order, spins are opposed in all of the Gd–Gd pairs at 3.61 Å and in 3/5 at 3.66 Å. The real crystal's pattern can be another.", "It isn't an altermagnet, since an inversion takes one spin's atoms to the other's, which makes the two spins' bands the same at every k-point. None of the orders that were searched is one."]}}